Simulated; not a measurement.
{"series": "Core-level shifts of the host's atoms around a guest on a site of Ga next to a vacancy of Ga in zinc-blende GaP", "what_changes": "the guest and the charge, and with them at times the shape or the kind of site", "about": "These values are gathered from the members' own records, and the series may have further members that aren't given here. A pair of members is compared in the methods that have both. The methods disagree on it if two put it in opposite orders, each by more than any stated margin, and it's otherwise too close to tell if one is within that margin. Signs are counted likewise. A percentage is null where the mean size is within the margin. Agreement between methods doesn't show that they're right.", "quantities": [{"quantity": "the P 2p shift of any P that is bonded to H, or else of the defect's own P, or else of the one whose bonds it changes most, or if our count of bonds finds none, of the one within 5.5 Å that has the largest initial-state shift, against its own site in the perfect crystal (or, if it's on none, the mean of the sites), in eV", "methods_and_checks": ["Each is a ΔSCF shift in VASP, with a whole core hole, on r²SCAN's structure in a cell of 216 sites, and is positive for a higher binding energy. A small v is a vacancy. This method missed its lab check: r²SCAN's shifts of hosts' atoms were a mean 56% off those measured for the same bonds at surfaces, at interfaces and in films, mostly too large at charged defects and too small at neutral ones, and its shifts of guests were 89% off. That of Si–H in silicon had the wrong sign, and no metal's line was checked. In our tests on a few gas molecules, the frozen core of this PAW file for P made P 2p shifts about 8% larger than all-electron ΔSCF's in PySCF. With one k-point, atoms that should be alike beside a deep defect in silicon can differ in their places and shifts, and the most shifted of them is the one given. This host has shown the same error."], "members": [{"member": "Cd_Ga–v_Ga(-2)", "note": "The P is on or near a site of its own, 1.7 Å from the nearest part of the defect, and has 2 Ga at 2.39 to 2.40 Å, 1 P at 2.45 Å and 1 Cd at 2.76 Å. Another P's initial-state shift in r²SCAN is the other way, +0.33 eV against this one's -0.07. With the hole the far atoms feel only part of the charge that they do of a hole in the perfect crystal (72% in r²SCAN and 64% in PBEsol). So some charge may have fallen towards that hole, or another final state may lie close by, and this shift is less sure.", "r²SCAN": -0.38, "HSE06": -0.27, "PBEsol": -0.4}, {"member": "Mg_Ga–v_Ga(-2)", "note": "The P is on or near a site of its own, 1.8 Å from the nearest part of the defect, and has 2 Ga at 2.40 to 2.41 Å, 1 P at 2.42 Å and 1 Mg at 2.69 Å. Another P's initial-state shift in r²SCAN is the other way, +0.36 eV against this one's -0.11. With the hole the far atoms feel only part of the charge that they do of a hole in the perfect crystal (74% in r²SCAN and 65% in PBEsol). So some charge may have fallen towards that hole, or another final state may lie close by, and this shift is less sure.", "r²SCAN": -0.35, "HSE06": -0.26, "PBEsol": -0.39}, {"member": "Si_Ga–v_Ga(-2)", "note": "The P is on or near a site of its own, 2.2 Å from the nearest part of the defect, and has 1 Si at 2.22 Å and 2 Ga at 2.36 Å.", "r²SCAN": -0.88, "HSE06": -0.89, "PBEsol": -0.81}], "agreement": {"margin": 0.1, "all methods": {"on_each_member's_sign": {"agree": 3, "disagree": 0}, "on_each_pair's_order": {"agree": 2, "disagree": 0, "too_close_to_tell": 1}}, "HSE06 against r²SCAN": {"on_each_member's_sign": {"agree": 3, "disagree": 0}, "on_each_pair's_order": {"agree": 2, "disagree": 0, "too_close_to_tell": 1}, "mean_difference": 0.0633, "mean_absolute_difference_as_percent_of_the_mean_size": 13.0, "mean_absolute_difference_in_changes_between_members_as_percent_of_their_mean_size": 22.6}, "PBEsol against r²SCAN": {"on_each_member's_sign": {"agree": 3, "disagree": 0}, "on_each_pair's_order": {"agree": 2, "disagree": 0, "too_close_to_tell": 1}, "mean_difference": 0.00333, "mean_absolute_difference_as_percent_of_the_mean_size": 8.1, "mean_absolute_difference_in_changes_between_members_as_percent_of_their_mean_size": 20.8}}}, {"quantity": "the Ga 2p shift of the defect's own Ga, or else of the one whose bonds it changes most, or if our count of bonds finds none, of the one within 5.5 Å that has the largest initial-state shift, against its own site in the perfect crystal (or, if it's on none, the mean of the sites), in eV", "methods_and_checks": ["Each is a ΔSCF shift in VASP, with a whole core hole, on r²SCAN's structure in a cell of 216 sites, and is positive for a higher binding energy. A small v is a vacancy. This method missed its lab check: r²SCAN's shifts of hosts' atoms were a mean 56% off those measured for the same bonds at surfaces, at interfaces and in films, mostly too large at charged defects and too small at neutral ones, and its shifts of guests were 89% off. That of Si–H in silicon had the wrong sign, and no metal's line was checked. With one k-point, atoms that should be alike beside a deep defect in silicon can differ in their places and shifts, and the most shifted of them is the one given. This host has shown the same error."], "members": [{"member": "Cd_Ga–v_Ga(-2)", "note": "The Ga is on or near a site of its own, 3.5 Å from the nearest part of the defect, and has 4 P at 2.36 to 2.63 Å.", "r²SCAN": -0.2, "HSE06": -0.13, "PBEsol": -0.25}, {"member": "Mg_Ga–v_Ga(-2)", "note": "The Ga is on or near a site of its own, 3.6 Å from the nearest part of the defect, and has 4 P at 2.35 to 2.66 Å.", "r²SCAN": -0.19, "HSE06": -0.11, "PBEsol": -0.24}], "agreement": {"margin": 0.1, "all methods": {"on_each_member's_sign": {"agree": 2, "disagree": 0}, "on_each_pair's_order": {"agree": 0, "disagree": 0, "too_close_to_tell": 1}}, "HSE06 against r²SCAN": {"on_each_member's_sign": {"agree": 2, "disagree": 0}, "on_each_pair's_order": {"agree": 0, "disagree": 0, "too_close_to_tell": 1}, "mean_difference": 0.075, "mean_absolute_difference_as_percent_of_the_mean_size": 38.5, "mean_absolute_difference_in_changes_between_members_as_percent_of_their_mean_size": null}, "PBEsol against r²SCAN": {"on_each_member's_sign": {"agree": 2, "disagree": 0}, "on_each_pair's_order": {"agree": 0, "disagree": 0, "too_close_to_tell": 1}, "mean_difference": -0.05, "mean_absolute_difference_as_percent_of_the_mean_size": 25.6, "mean_absolute_difference_in_changes_between_members_as_percent_of_their_mean_size": null}}}]}